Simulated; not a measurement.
{"formula": "Ca6VN5", "space_group": "P6_3/mcm", "property": "band gap", "method": {"name": "HSE06, without phonons or spin–orbit coupling, but for the values that name the coupling", "program": "dft", "known_error": "In our tests on 150 semiconductors to which it gave 1 to 4 eV, HSE06 missed the measured gap by 0.3 eV on average, and was up to about 1 eV too narrow in ionic ones."}, "structure": {"cell": {"a": 6.258, "c": 12.256}, "sites": [["Ca", "12k", 0.4017, 0, 0.1184], ["V", "2a", 0, 0, 0.25], ["N", "4d", "1/3", "2/3", 0], ["N", "6g", 0.713, 0, 0.25]], "relaxed_in": "r²SCAN", "starting_structure": "a guess, made by putting other elements into another crystal's structure, and relaxing or resizing it with learned potentials"}, "values": {"band_gap_eV": 2.06, "gap_type": "direct", "valence_top_at": "K", "conduction_bottom_at": "K", "least_direct_gap_eV": 2.06, "band_gap_with_spin_orbit_eV": 2.06}, "ground_state": {"method": "r²SCAN", "program": "dft", "energy_above_hull_meV_per_atom": 39, "band_gap_eV": 1.45, "magnetic_order": "none"}, "notes_on_the_results": {"notes": ["Spin–orbit coupling doesn't change the gap in r²SCAN on this structure, and so is taken not to change HSE06's."]}, "run_times": {"this_property": ["HSE06 single point with band energies (24 atoms, 75 k-points, bands at 4 k-points): 46 s on 16 vCPUs (AMD EPYC).", "r²SCAN+SOC single point with band energies (24 atoms, 32 k-points, with a search for the band edges over many further k-points): 25 s on 16 vCPUs (AMD EPYC).", "Together these used 19 vCPU-minutes.", "Of these, the runs added for a study of the band edges with spin–orbit coupling (methods run: r²SCAN+SOC) used 6.7 vCPU-minutes.", "A calculation may also rest on runs that weren't added for it."]}}